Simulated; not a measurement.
{"title": "Diffusion of F through ZrB₂, as an interstitial", "series": ["F in conducting borides, oxides and phosphides, between the sites", "Light impurities in ZrB₂, between the sites"], "method": "Plane-wave PAW DFT in VASP 6.6.1, in a neutral periodic cell of the ideal crystal, of fixed size, with no spin–orbit coupling. The supercells have no spin, though PBEsol tested the guest's main structures for a moment. The learned potentials PET-OMat-S 1.0 and PET-MAD-S 1.6 proposed structures and shaped the optimiser's steps, and give none of the values. r²SCAN relaxed them with quicker settings: a coarse 2×2×2 k-mesh, a smearing of 0.2 eV, a cutoff of 400 eV, and softer PAW datasets, some with fewer semicore shells. Those also gave the guest's force constants, by central differences with the host held still. Its final energies are single points at 500 eV, with the recommended or harder datasets, on a 5×5×4 mesh in the coarse mesh's density (Harris's energy), extrapolated from a smearing of 0.1 eV to none. For those each structure was given any symmetry that it had within 0.1 Å, and stretched to those datasets' lattice, which was relaxed at 800 eV. r²SCAN+rVV10, PBEsol and RPBE gave single points at those structures on the coarse mesh, stretched to each one's own lattice (for r²SCAN+rVV10 only to first order, by the pressure), and take r²SCAN's correction for the mesh and its force constants. Each relaxed its own gases and elements.", "search": "Between them the potentials found 18 forms and tried 109 paths. r²SCAN's runs on those that could matter numbered 8 for single points, 2 for relaxations and 4 for searches for saddles. Each new saddle that converged was followed down to its ends. Twenty random cases were searched again, harder and from another seed but with the same potentials. They gave no path that was over 0.02 eV (1%) lower. The guest may push out a host atom that stays near, but the crystal has no other defect. In a real film, grain boundaries are often much faster than the lattice.", "definitions": "A migration barrier is the highest saddle of the lowest path found on which the guest can travel without end in those directions, over its lowest form. Directions are on the conventional cell's three axes. The diffusivity is a lone interstitial's, from harmonic transition-state theory for each hop found, summed over the crystal's network of them. It counts only the guest's own vibrations, and leaves out the host's, tunnelling, recrossing, expansion, melting and changes of phase. The theory fails where a barrier is under a few kT, and an error of 0.1 eV is 0.75 decades at 400 °C. The activation energy and D₀ are those of the tangent to ln D against 1/kT. The permeability is the interstitials' steady flux times a film's thickness, with 1 bar of each named gas on one side and no guest on the other. It assumes a dilute solution, surfaces in equilibrium with the gases, and that no compound of the guest forms, so under a reactive gas it's only a coefficient, to be scaled down to the guest's real activity. A relaxation volume is the defect's swelling of the crystal at a fixed shape: the rise in the cell's pressure times its volume, over the bulk modulus for an even scaling of the perfect crystal. A free crystal's can differ much where the crystal is anisotropic or its atoms shift under pressure, and a small one even in sign. The strain energy is roughly what the even swelling would release, and hasn't been taken off.", "known_errors": "We found no sound measurement for this sort of guest and host, so these values are unchecked. In tests, a still finer mesh moved barriers by up to 0.04 eV (3%) in eight cases, harder datasets at 600 eV by up to 0.01 eV (1%) in six, and a self-consistent density by as much in five. The fine mesh's own correction can be 0.2 eV (about 10%), so the path that the coarse one chose may not be quite the lowest. The cell's size wasn't tested. Relaxation volumes come from the coarse mesh, and were up to 12% off for five interstitials, and probably about 20% for copper's vacancy, though one doubtful test gave 50%. A hop that seemed to lie well under the highest had only one single point, which can miss its top.", "host": {"name": "ZrB₂", "structure": "AlB₂ type", "space_group": "P6/mmm (191)", "r²SCAN lattice constants, Å": [3.168, 3.168, 3.551], "r²SCAN bulk modulus, under a uniform stretch with no relaxation, GPa": 243, "supercell": "192 sites, about 13 Å or more from their images", "formation energy, eV per atom": {"r²SCAN": -1.07, "r²SCAN+rVV10": -1.09, "PBEsol": -1.08, "RPBE": -0.99}, "r²SCAN mean Bader charges, e": {"Zr": 1.62, "B": -0.81}}, "traps": "In r²SCAN, the B vacancy binds this guest by 3.35 eV. In r²SCAN, the Zr vacancy binds this guest by 3.06 eV. With vacancies in equilibrium, r²SCAN has at most about 10^-1 of the guests as interstitials at 400 °C. So a measured diffusivity would be that much lower, unless the guest moves faster with vacancies, which wasn't calculated. Such traps lower the effective diffusivity, but not the steady permeation by interstitials.", "values": {"migration barrier within the (0 0 1) plane, eV": {"static": {"r²SCAN": 1.3, "r²SCAN+rVV10": 1.32, "PBEsol": 1.24, "RPBE": 1.15}, "with zero-point energies": {"r²SCAN": 1.27, "r²SCAN+rVV10": 1.3, "PBEsol": 1.21, "RPBE": 1.12}}, "migration barrier in all three dimensions, eV": {"static": {"r²SCAN": 1.55, "r²SCAN+rVV10": 1.59, "PBEsol": 1.49, "RPBE": 1.39}, "with zero-point energies": {"r²SCAN": 1.52, "r²SCAN+rVV10": 1.56, "PBEsol": 1.45, "RPBE": 1.36}}, "agreement": "r²SCAN, r²SCAN+rVV10, PBEsol and RPBE put the lowest static barrier from 1.15 to 1.32 eV, a spread of 13% of r²SCAN's value.", "diffusivity in the fastest direction": {"direction, in r²SCAN at 400 °C": "within the (0 0 1) plane", "log₁₀ D, with D in m²/s": {"100 °C": {"r²SCAN": -24.0, "r²SCAN+rVV10": -24.3, "PBEsol": -23.2, "RPBE": -22.0}, "400 °C": {"r²SCAN": -16.2, "r²SCAN+rVV10": -16.3, "PBEsol": -15.8, "RPBE": -15.1}, "800 °C": {"r²SCAN": -12.5, "r²SCAN+rVV10": -12.6, "PBEsol": -12.3, "RPBE": -11.8}}, "activation energy at 400 °C, eV": {"r²SCAN": 1.31, "r²SCAN+rVV10": 1.34, "PBEsol": 1.24, "RPBE": 1.16}, "log₁₀ D₀ at 400 °C, with D₀ in m²/s": {"r²SCAN": -6.3, "r²SCAN+rVV10": -6.3, "PBEsol": -6.5, "RPBE": -6.4}}, "diffusivity in the slowest direction": {"direction, in r²SCAN at 400 °C": "along [0 0 1]", "log₁₀ D, with D in m²/s": {"100 °C": {"r²SCAN": -26.1, "r²SCAN+rVV10": -26.6, "PBEsol": -25.3, "RPBE": -24.0}, "400 °C": {"r²SCAN": -16.8, "r²SCAN+rVV10": -17.1, "PBEsol": -16.4, "RPBE": -15.7}, "800 °C": {"r²SCAN": -12.6, "r²SCAN+rVV10": -12.8, "PBEsol": -12.3, "RPBE": -11.9}}, "activation energy at 400 °C, eV": {"r²SCAN": 1.54, "r²SCAN+rVV10": 1.57, "PBEsol": 1.47, "RPBE": 1.38}, "log₁₀ D₀ at 400 °C, with D₀ in m²/s": {"r²SCAN": -5.3, "r²SCAN+rVV10": -5.3, "PBEsol": -5.3, "RPBE": -5.4}}, "log₁₀ of the permeability in the fastest direction, in atoms m⁻¹ s⁻¹": {"under F₂": {"100 °C": {"r²SCAN": -36.2, "r²SCAN+rVV10": -35.4, "PBEsol": -38.8, "RPBE": -42.4}, "400 °C": {"r²SCAN": -12.2, "r²SCAN+rVV10": -11.7, "PBEsol": -13.7, "RPBE": -15.7}, "800 °C": {"r²SCAN": -1.0, "r²SCAN+rVV10": -0.7, "PBEsol": -1.9, "RPBE": -3.2}}, "under HF and H₂": {"100 °C": {"r²SCAN": -73.6, "r²SCAN+rVV10": -72.7, "PBEsol": -75.9, "RPBE": -78.1}, "400 °C": {"r²SCAN": -33.1, "r²SCAN+rVV10": -32.6, "PBEsol": -34.4, "RPBE": -35.6}, "800 °C": {"r²SCAN": -14.2, "r²SCAN+rVV10": -13.9, "PBEsol": -15.0, "RPBE": -15.8}}}}, "the lowest form, in r²SCAN": {"form": "The guest lies 1.78 Å from the nearest site, which is one of B.", "guest's nearest atoms' distances, Å": {"Zr": [2.0, 2.0, 2.0], "B": [2.05, 2.05, 2.6, 2.6, 2.6, 2.6, 2.6, 2.6]}, "guest's Bader charge, e": -0.86, "guest's Bader volume, Å³": 7.0, "quanta of the guest's vibrations, meV": [36, 76, 76], "relaxation volume, Å³": 12.2, "strain energy of the fixed cell, eV": 0.06, "atoms around the guest (x y z from it, Å)": "Zr 0.00 -2.00 0.00; Zr -1.74 1.00 0.00; Zr 1.74 1.00 0.00; B 0.00 0.00 -2.05; B 0.00 0.00 2.05; B -1.60 -0.92 -1.84; B 0.00 1.84 -1.84; B 1.60 -0.92 -1.84; B -1.60 -0.92 1.84; B 0.00 1.84 1.84; B 1.60 -0.92 1.84"}, "the highest saddle for travel within the (0 0 1) plane, in r²SCAN": {"on a hop in which": "the guest moves 1.43 Å", "form": "The guest lies 1.16 Å from the nearest site, which is one of B.", "guest's nearest atoms' distances, Å": {"B": [1.51, 1.78]}, "guest's Bader charge, e": -0.98, "guest's Bader volume, Å³": 7.5, "quanta of the guest's vibrations across the path, meV": [61, 72], "relaxation volume, Å³": 13.7, "strain energy of the fixed cell, eV": 0.07, "atoms around the guest (x y z from it, Å)": "B -0.87 -0.50 1.13; B 1.19 0.69 1.12; Zr 1.05 -1.42 -1.04; Zr -0.71 1.62 -1.04; B -0.69 -2.24 0.94; B -2.29 0.52 0.94; B 0.97 2.39 0.90; B 2.55 -0.35 0.90; Zr -2.27 -1.31 -0.89; B -0.64 -0.37 -2.68; B 0.95 0.55 -2.66; Zr 2.55 1.47 -0.89; Zr 0.94 -1.27 2.70; Zr -0.63 1.45 2.70; B 0.94 -3.11 0.90; B -2.22 2.36 0.90; B 2.52 -2.20 0.90; B -0.64 3.28 0.90"}, "the highest saddle for travel in all three dimensions, in r²SCAN": {"on a hop in which": "the guest moves 1.34 Å", "form": "The guest lies 0.99 Å from the nearest site, which is one of B.", "guest's nearest atoms' distances, Å": {"B": [1.49, 1.49]}, "guest's Bader charge, e": -1.04, "guest's Bader volume, Å³": 7.7, "quanta of the guest's vibrations across the path, meV": [42, 83], "relaxation volume, Å³": 13.6, "strain energy of the fixed cell, eV": 0.07, "atoms around the guest (x y z from it, Å)": "B -0.39 1.43 0.00; B -0.39 -1.43 0.00; Zr 1.25 0.00 -1.88; Zr 1.25 0.00 1.88; B 1.23 2.00 0.00; B 1.23 -2.00 0.00; Zr -1.99 0.00 -1.84; Zr -1.99 0.00 1.84; B -1.99 -1.88 0.00; B -1.99 1.88 0.00; B 2.75 0.92 0.00; B 2.75 -0.92 0.00; Zr -0.37 -2.80 -1.84; Zr -0.37 2.80 -1.84; Zr -0.37 -2.80 1.84; Zr -0.37 2.80 1.84"}, "path": {"about": "These hops can be repeated without end, with any steps between forms that differ by under 0.35 Å, which are taken to have no barrier and aren't listed. Energies here are r²SCAN's with the quicker settings, which can be 0.1 eV or more off, over form A, which is the lowest. A form with no energy wasn't fully relaxed in DFT, and its shape may be a learned potential's.", "forms": {"A": {"energy, eV": 0.0, "form": "The guest lies 1.78 Å from the nearest site, which is one of B.", "guest's nearest atoms' distances, Å": {"Zr": [2.0, 2.0, 2.0], "B": [2.05, 2.05, 2.6, 2.6, 2.6, 2.6, 2.6, 2.6]}}, "B": {"energy, eV": null, "form": "The guest lies 1.13 Å from the nearest site, which is one of B.", "guest's nearest atoms' distances, Å": {"B": [1.53, 1.53]}}}, "hops": [{"from": "A", "to": "B", "in which": "the guest moves 1.43 Å", "top, eV": 1.28}, {"from": "B", "to": "A", "in which": "the guest moves 1.43 Å", "top, eV": 1.28}]}, "run_times": ["a perfect crystal, relaxed in r²SCAN in VASP, 4 runs (2 to 12 atoms): 45 to 417 s each on 32 vCPUs (AMD EPYC, Intel Xeon).", "a perfect crystal, relaxed in PBEsol in VASP, 3 runs (2 to 12 atoms): 96 to 209 s each on 32 vCPUs (AMD EPYC, Intel Xeon).", "a perfect crystal, relaxed in RPBE in VASP, 3 runs (2 to 12 atoms): 82 to 324 s each on 32 vCPUs (AMD EPYC).", "a perfect crystal, relaxed in r²SCAN+rVV10 in VASP, 3 runs (2 to 12 atoms): 112 to 400 s each on 32 vCPUs (AMD EPYC, Intel Xeon).", "a reference gas, relaxed in r²SCAN in VASP, with its vibrations, 3 runs (2 atoms): 197 to 355 s each on 16 vCPUs (AMD EPYC, Intel Xeon).", "a reference gas, relaxed in PBEsol in VASP, with its vibrations, 3 runs (2 atoms): 142 to 195 s each on 16 vCPUs (AMD EPYC, Intel Xeon).", "a reference gas, relaxed in RPBE in VASP, with its vibrations, 3 runs (2 atoms): 90 to 153 s each on 16 vCPUs (AMD EPYC).", "a reference gas, relaxed in r²SCAN+rVV10 in VASP, with its vibrations, 3 runs (2 atoms): 550 to 829 s each on 16 vCPUs (AMD EPYC).", "single points in r²SCAN and r²SCAN+rVV10 in VASP, with Bader charges by critic2, and r²SCAN's levels on the fine mesh, 5 runs (192 to 193 atoms): 2,973 to 6,956 s each on 32 vCPUs (AMD EPYC, Intel Xeon).", "a PBEsol single point in VASP, on the coarse mesh, 5 runs (192 to 193 atoms): 963 to 1,321 s each on 16 vCPUs (AMD EPYC, Intel Xeon).", "a RPBE single point in VASP, on the coarse mesh, 5 runs (192 to 193 atoms): 1,360 to 1,804 s each on 16 vCPUs (AMD EPYC, Intel Xeon).", "a search for forms and paths with the learned potential PET-OMat-S 1.0, which only proposes structures (193 atoms): 2,667 s on 8 vCPUs (AMD EPYC).", "a search for forms and paths with the learned potential PET-MAD-S 1.6, which only proposes structures (193 atoms): 1,804 s on 8 vCPUs (AMD EPYC).", "the choice of the next runs, with any further paths from the learned potential PET-OMat-S 1.0, 5 runs: 2 to 3 s each on 4 vCPUs (AMD EPYC, Intel Xeon).", "a r²SCAN single point in VASP, to screen a proposed structure, 8 runs (193 atoms): 868 to 1,517 s each on 16 vCPUs (AMD EPYC, Intel Xeon).", "a r²SCAN relaxation in VASP, with the guest's force constants, 2 runs (193 atoms): 4,574 to 12,408 s each on 32 vCPUs (Intel Xeon).", "a r²SCAN search for a saddle in VASP, with the guest's force constants and a descent to its ends, 4 runs (193 atoms): 3,691 to 10,040 s each on 32 vCPUs (AMD EPYC, Intel Xeon).", "PBEsol single points in VASP, with and without spin, 2 runs (193 atoms): 2,199 to 2,626 s each on 16 vCPUs (AMD EPYC)."]}